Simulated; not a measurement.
{"series": "Adsorption of CH3 on monoclinic HfO₂(-111)", "what_changes": "how the surface is ended", "about": "These values are gathered from the members' own records, and the series may have further members that aren't given here. A pair of members is compared in the methods that have both. The methods disagree on it if two put it in opposite orders, each by more than any stated margin, and it's otherwise too close to tell if one is within that margin. Signs are counted likewise. A percentage is null where the mean size is within the margin. Agreement between methods doesn't show that they're right.", "quantities": [{"quantity": "adsorption energy, in eV", "methods_and_checks": ["Plane-wave PAW DFT, with one adsorbate in a periodic slab's cell. A learned potential proposed the poses, r²SCAN+rVV10 relaxed the best, and the other functionals took its lowest structure, which they relaxed again on metals and left as it was elsewhere, so another form may be lower in them. Each value is for the lowest structure found in which the adsorbate stays whole, counted from the clean slab and the free adsorbate, and is negative for binding. A member that reacted in every start, or in effect in its lowest structure, is missing. Reactions weren't searched for and no barrier was calculated, so a member with no remark on a lower product may be only metastable too. Members can also differ in their cell, as each one's coverage shows, and unlike surfaces in their slab's thickness and in how fully they're ended."], "members": [{"member": "bare monoclinic HfO₂(-111)", "note": "0.8 per nm²; C bonded to the surface's Hf at 2.75 Å; its class is unchecked against measurements", "r²SCAN+rVV10": -0.52, "rev-vdW-DF2": -0.48, "RPBE-D3": -0.44, "HSE06-D3": -0.51, "ωB97M-V": -0.51}, {"member": "fluorinated monoclinic HfO₂(-111), with 18.3 F per nm²", "note": "0.8 per nm²; C partly bonded to the surface's Hf at 3.18 Å; counted from a metastable form of the clean slab; its class is unchecked against measurements", "r²SCAN+rVV10": -0.32, "rev-vdW-DF2": -0.26, "RPBE-D3": -0.2, "HSE06-D3": -0.33, "ωB97M-V": -0.33}, {"member": "hydroxylated monoclinic HfO₂(-111), with 2.3 terminal OH and 2.3 bridging OH per nm²", "note": "0.8 per nm²; C bonded to the surface's Hf at 2.78 Å; its class is unchecked against measurements", "r²SCAN+rVV10": -0.51, "rev-vdW-DF2": -0.46, "RPBE-D3": -0.45, "HSE06-D3": -0.51, "ωB97M-V": -0.51}], "agreement": {"margin": 0.05, "all methods": {"on_each_member's_sign": {"agree": 3, "disagree": 0}, "on_each_pair's_order": {"agree": 2, "disagree": 0, "too_close_to_tell": 1}}, "rev-vdW-DF2 against r²SCAN+rVV10": {"on_each_member's_sign": {"agree": 3, "disagree": 0}, "on_each_pair's_order": {"agree": 2, "disagree": 0, "too_close_to_tell": 1}, "mean_difference": 0.05, "mean_absolute_difference_as_percent_of_the_mean_size": 11.1, "mean_absolute_difference_in_changes_between_members_as_percent_of_their_mean_size": 10.0}, "RPBE-D3 against r²SCAN+rVV10": {"on_each_member's_sign": {"agree": 3, "disagree": 0}, "on_each_pair's_order": {"agree": 2, "disagree": 0, "too_close_to_tell": 1}, "mean_difference": 0.0867, "mean_absolute_difference_as_percent_of_the_mean_size": 19.3, "mean_absolute_difference_in_changes_between_members_as_percent_of_their_mean_size": 30.0}, "HSE06-D3 against r²SCAN+rVV10": {"on_each_member's_sign": {"agree": 3, "disagree": 0}, "on_each_pair's_order": {"agree": 2, "disagree": 0, "too_close_to_tell": 1}, "mean_difference": 0.0, "mean_absolute_difference_as_percent_of_the_mean_size": 1.5, "mean_absolute_difference_in_changes_between_members_as_percent_of_their_mean_size": 10.0}, "ωB97M-V against r²SCAN+rVV10": {"on_each_member's_sign": {"agree": 3, "disagree": 0}, "on_each_pair's_order": {"agree": 2, "disagree": 0, "too_close_to_tell": 1}, "mean_difference": 0.0, "mean_absolute_difference_as_percent_of_the_mean_size": 1.5, "mean_absolute_difference_in_changes_between_members_as_percent_of_their_mean_size": 10.0}}}]}